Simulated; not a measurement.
{"material": "F-43m ScAuSn(100) on I4/mmm Ca₄P₂O(001)", "family": "junctions of semiconductors and insulators", "design": {"substrate": "Ca4P2O", "film": "ScAuSn", "fit": 1}, "method": "One abrupt interface between two stoichiometric slabs in vacuum, at 0 K, with the film strained to the substrate. Indices are on the axes of each space group's standard setting. Each crystal was relaxed beforehand in r²SCAN+rVV10 in VASP. The learned potential PET-MAD ranked its faces and endings, and with D3 chose the arrangement, and but for magnetic metals and some other magnets set the film's thinning and inner displacements and each slab's far face, which DFT holds as they are. r²SCAN+rVV10 in our DFT code (PAW, 480 eV, dipole correction) relaxed up to 6 Å on each side of the interface, and the same atoms of each slab alone, for up to three pairs of endings. The values are those of the pair with the highest work of separation less the cost of its two cuts, which is the potential's less what the bare slabs gain in DFT. Band edges are those of the unstrained bulk crystals in HSE06, plus any spin–orbit shift from r²SCAN in VASP, lined up by the atoms' potentials in each slab's middle, and followed to the interface along any field there.", "check_against_measurements": {"summary": "The valence offsets were compared with published measurements on 103 pairs, whatever face was measured, and the conduction offsets on 40, many of them derived from measured gaps. They were 0.91 and 0.93 eV off (root mean square). Half of the valence offsets were within 0.38 eV, but 19 missed by over 1 eV, and the worst by 3.9 eV. Sorted afterwards, those with a face that is said to be made neutral by a partly filled plane, or with a warning of a field, did no better than predicting no change, and those with a gap of over 6 eV were about 1.2 eV off. The work and the dipole are unchecked. About a fifth of the library was added after this comparison: most of its magnets, ordered alloys and semimetals, every crystal of over 24 atoms, and those with Pr, Nd or a noble gas.", "properties": {"valence offset": {"bar": "missed, with a mean error in a change of 0.92 eV, against a bar of 0.35 and 1.76 for predicting no change", "least_change_taken_as_resolved": "0.95 eV"}, "conduction offset": {"bar": "missed, with a mean error in a change of 0.70 eV, against a bar of 0.35 and 1.42 for predicting no change", "least_change_taken_as_resolved": "0.95 eV"}}}, "known_limit": "Our DFT code often warns that a k-mesh, which is shifted off Γ, lacks the crystal's symmetry. For 107 bulk crystals with that warning, the HSE06 gaps were within 0.1 eV of VASP's. Its effect on the slabs is untested.", "warnings": ["Nothing tests how far the two crystals would react in time, or whether this interface could be grown. Other faces, endings or oxygen contents can give very different values."], "caution": "Some of these results are doubtful; see the notes after them.", "substrate": {"formula": "Ca4P2O", "space_group": "I4/mmm", "lattice_lengths_A": [4.483, 4.483, 15.008], "face": "(001)", "cells_in_the_ending": 1, "outer_planes_before_relaxing": "Ca, P at 0.6 Å, Ca₂O at 2.6 Å", "on_the_relaxed_bare_face": "each element's outermost atom lies at a depth of 0.0 Å for Ca, 0.4 Å for P and 2.5 Å for O", "hse06_gap_eV": 2.04, "r2scan_rvv10_gap_without_spin_orbit_coupling_eV": 1.58, "spin_orbit_coupling_included": false, "bare_ionisation_energy_eV": 3.95, "bare_electron_affinity_eV": 1.91}, "film": {"formula": "ScAuSn", "space_group": "F-43m", "lattice_lengths_A": [6.45, 6.45, 6.45], "face": "(100)", "cells_in_the_ending": 2, "outer_planes_before_relaxing": "Au, Sc₂Sn₂ at 1.6 Å", "on_the_relaxed_bare_face": "each element's outermost atom lies at a depth of 0.0 Å for Au, 1.1 Å for Sn and 1.3 Å for Sc", "note": "The lattice lengths are the unstrained crystal's, and the bare levels the strained film's.", "hse06_gap_eV": 0.16, "r2scan_rvv10_gap_without_spin_orbit_coupling_eV": 0.22, "spin_orbit_coupling_included": true, "bare_ionisation_energy_eV": 3.89, "bare_electron_affinity_eV": 3.73}, "fit": "2 cells of ScAuSn(100) on 2 of Ca₄P₂O(001), with [001] along [1-10], in 40.2 Å² and 84 atoms; the film is strained by −1.7% and −1.7% in the plane and +2.0% along its normal", "values": {"valence_offset_eV": 2.14, "conduction_offset_eV": 0.26, "work_of_separation_J_per_m2": 1.58, "shortest_distance_across_A": 2.81, "interface_dipole_eV": 2.08, "alignment": "a broken gap (type III), with the lower conduction edge in Ca₄P₂O and the higher valence edge in ScAuSn"}, "standard_errors": {"valence_offset_eV": 0.2, "conduction_offset_eV": 0.2, "interface_dipole_eV": 0.2}, "definitions": {"valence_offset_eV": "The film's valence edge less the substrate's.", "conduction_offset_eV": "The film's conduction edge less the substrate's.", "work_of_separation_J_per_m2": "The energy to part the interface into two relaxed slabs, with the film still strained.", "shortest_distance_across_A": "The shortest distance between an atom of the substrate and one of the film.", "interface_dipole_eV": "How far joining raises the film's levels against the substrate's, from where a common vacuum level puts them.", "standard_errors": "Rough allowances for tied endings, a field in a slab, charge in r²SCAN's bands or a semimetal's gap on the k-mesh. They aren't statistical, and leave out the method's own error."}, "search": ["the learned potential PET-MAD, with D3's dispersion, relaxed 32 placings, and has a work of separation of 1.70 J/m² for this one", "Ca₄P₂O ends, before relaxing and in one cell of its face, in Ca, P at 0.6 Å, Ca₂O at 2.6 Å", "ScAuSn(100) is made neutral by a partly filled outer plane, and ends, before relaxing and in 2 cells of its face, in Au, Sc₂Sn₂ at 1.6 Å"], "other_endings": [], "bonding": "shortest distance across 2.81 Å (Au–P, the film's atom first); contacts within 1.17 times their covalent radii and 0.7 Å of both atoms' shortest: Au–P 2.5 per nm² at 2.81 Å, Au–Ca 5.0 per nm² at 2.91 Å, Sn–Ca 5.0 per nm² at 3.00 Å, Sc–P 5.0 per nm² at 3.04–3.07 Å", "structure": {"cell_A": [[4.483, 4.483, 0.0], [-4.483, 4.483, 0.0], [0.0, 0.0, 57.6]], "symbols": "Ca P Ca Ca O P Ca Ca P Ca Ca O P Ca Ca P Ca Ca O P Ca Ca P Ca Ca O P Ca Ca P Ca Ca O P Ca Ca P Ca Ca O P Ca Au Sc Sn Sc Sn Au Au Sc Sn Sc Sn Au Au Sc Sn Sc Sn Au Au Sc Sn Sc Sn Au Au Sc Sn Sc Sn Au Au Sc Sn Sc Sn Au Au Sc Sn Sc Sn Au", "substrate_atoms": 42, "positions_from_the_learned_potential_A": [[0.0, 0.01, 6.87], [2.24, 2.24, 7.32], [-2.24, 4.48, 9.38], [-0.0, 2.24, 9.38], [-0.0, 8.96, 9.34], [2.24, 2.24, 11.44], [-0.0, 8.97, 12.0], [2.24, 2.24, 14.3], [0.0, 0.0, 14.86], [0.0, 2.24, 16.9], [-2.24, 4.48, 16.9], [2.24, 2.24, 16.9], [0.0, 0.0, 18.94], [2.24, 2.24, 19.5], [-4.48, 4.48, 21.8], [2.24, 2.24, 22.36], [-2.24, 4.48, 24.22], [0.01, 2.24, 24.38], [-4.46, 4.48, 24.4], [2.25, 2.25, 26.51], [-4.14, 4.47, 26.84], [0.0, 4.49, 6.87], [2.24, 6.72, 7.32], [2.24, 4.48, 9.38], [-0.0, 6.72, 9.38], [-0.0, 4.48, 9.34], [2.24, 6.72, 11.44], [-0.0, 4.48, 12.0], [-2.24, 2.24, 14.3], [0.0, 4.48, 14.86], [0.0, 6.72, 16.9], [2.24, 4.48, 16.9], [2.24, 6.72, 16.9], [0.0, 4.48, 18.94], [2.24, 6.72, 19.5], [0.0, 4.48, 21.8], [2.24, 6.72, 22.36], [2.24, 4.49, 24.53], [-0.01, 6.73, 24.38], [-0.02, 4.48, 24.4], [-2.24, 2.25, 26.5], [-0.34, 4.47, 26.84], [0.0, 2.28, 50.73], [2.14, 6.78, 49.32], [-0.0, 4.7, 49.53], [-2.14, 6.77, 49.32], [-0.0, 8.84, 49.53], [-2.24, 4.53, 47.75], [2.24, 4.53, 47.75], [-0.0, 0.05, 46.13], [2.24, 2.29, 46.11], [-0.0, 4.53, 46.13], [-2.25, 2.29, 46.11], [-0.0, 2.29, 44.49], [-0.0, 6.77, 44.49], [-2.24, 2.29, 42.84], [-0.0, 4.53, 42.84], [2.24, 2.29, 42.84], [-0.0, 0.05, 42.84], [-2.24, 4.53, 41.2], [2.24, 4.53, 41.2], [-0.0, 0.05, 39.55], [2.24, 2.29, 39.55], [-0.0, 4.53, 39.55], [-2.24, 2.29, 39.55], [-0.0, 2.29, 37.91], [-0.0, 6.77, 37.91], [-2.24, 2.29, 36.26], [-0.0, 4.53, 36.26], [2.24, 2.29, 36.26], [-0.0, 0.05, 36.26], [-2.24, 4.53, 34.62], [2.24, 4.53, 34.62], [-0.0, 0.05, 33.01], [2.24, 2.28, 32.98], [0.0, 4.53, 33.01], [-2.24, 2.29, 32.98], [0.0, 2.29, 31.37], [-0.01, 6.77, 31.37], [-2.24, 2.45, 29.55], [-0.04, 4.53, 29.82], [-2.24, 6.61, 29.5], [0.05, 0.05, 29.82], [2.25, 4.56, 28.18]], "relaxed_positions_A": [[0.0, 0.01, 6.87], [2.24, 2.24, 7.32], [-2.24, 4.48, 9.38], [-0.0, 2.24, 9.38], [-0.0, 8.96, 9.34], [2.24, 2.24, 11.44], [0.0, 8.97, 12.0], [2.24, 2.24, 14.3], [0.0, 0.0, 14.86], [0.0, 2.24, 16.9], [-2.24, 4.48, 16.9], [2.24, 2.24, 16.9], [0.0, 0.0, 18.94], [2.24, 2.24, 19.5], [-4.48, 4.48, 21.8], [2.24, 2.24, 22.36], [-2.24, 4.48, 24.24], [0.01, 2.25, 24.39], [-4.47, 4.49, 24.37], [2.24, 2.26, 26.5], [-4.16, 4.49, 26.86], [0.0, 4.49, 6.87], [2.24, 6.72, 7.32], [2.24, 4.48, 9.38], [-0.0, 6.72, 9.38], [-0.0, 4.48, 9.34], [2.24, 6.72, 11.44], [0.0, 4.48, 12.0], [-2.24, 2.24, 14.3], [0.0, 4.48, 14.86], [0.0, 6.72, 16.9], [2.24, 4.48, 16.9], [2.24, 6.72, 16.9], [0.0, 4.48, 18.94], [2.24, 6.72, 19.5], [0.0, 4.48, 21.8], [2.24, 6.72, 22.36], [2.24, 4.5, 24.54], [-0.01, 6.73, 24.39], [-0.01, 4.49, 24.37], [-2.24, 2.24, 26.49], [-0.32, 4.49, 26.86], [0.0, 2.27, 50.76], [2.14, 6.76, 49.35], [-0.0, 4.68, 49.56], [-2.14, 6.76, 49.35], [-0.0, 8.83, 49.56], [-2.24, 4.52, 47.78], [2.24, 4.52, 47.78], [0.0, 0.03, 46.16], [2.25, 2.27, 46.14], [0.0, 4.52, 46.16], [-2.24, 2.27, 46.14], [0.0, 2.27, 44.52], [0.0, 6.76, 44.52], [-2.24, 2.27, 42.88], [0.0, 4.51, 42.88], [2.24, 2.27, 42.88], [0.0, 0.03, 42.88], [-2.24, 4.51, 41.23], [2.24, 4.51, 41.23], [0.0, 0.03, 39.59], [2.24, 2.27, 39.59], [0.0, 4.51, 39.59], [-2.24, 2.27, 39.59], [0.0, 2.27, 37.94], [0.0, 6.76, 37.94], [-2.24, 2.27, 36.29], [0.0, 4.51, 36.29], [2.24, 2.27, 36.29], [0.0, 0.03, 36.29], [-2.24, 4.51, 34.65], [2.24, 4.51, 34.65], [-0.0, 0.03, 33.03], [2.24, 2.27, 33.0], [0.01, 4.51, 33.03], [-2.24, 2.28, 33.0], [0.0, 2.27, 31.39], [0.0, 6.76, 31.39], [-2.24, 2.42, 29.56], [-0.08, 4.51, 29.85], [-2.24, 6.61, 29.54], [0.08, 0.03, 29.85], [2.24, 4.52, 28.23]], "largest_force_eV_per_A": 0.008}, "notes_on_the_results": {"warnings": ["Alone, the slab of ScAuSn has states deep in its gap, as a face that isn't fully reconstructed does. Its bare levels, the dipole and the work may therefore be far from a real surface's, and so may the line-up where the crystals hardly bond.", "In r²SCAN's narrower gaps the two crystals' bands overlap, so charge that passes between them may make the offsets too small."]}, "run_times": ["structure search with the learned potential PET-MAD and D3 (84 atoms): 165 s on 16 vCPUs (AMD EPYC).", "r²SCAN+rVV10 potentials and edges of a bulk crystal in our DFT code, 2 runs (3 to 7 atoms): 4 to 5 s each on 16 vCPUs (AMD EPYC).", "HSE06 band edges of a bulk crystal in our DFT code, 2 runs (3 to 7 atoms): 6 to 10 s each on 16 vCPUs (AMD EPYC).", "r²SCAN+rVV10 relaxation of a slab in our DFT code, 3 runs (42 to 84 atoms): 70 to 454 s each on 16 vCPUs (Intel Xeon).", "r²SCAN+rVV10 single point of a slab in our DFT code, 3 runs (42 to 84 atoms): 25 to 159 s each on 16 vCPUs (AMD EPYC, Intel Xeon)."]}